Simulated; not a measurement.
{"solid": "RhP3", "about": "A crystal that was tested as a rival to conductors in their atomic layer deposition. It may be unstable, or no solid at these temperatures. It was relaxed from a database's structure, with no shaking. No other forms were searched, so this needn't be the lowest or the usual one.", "method": "Plane-wave PAW DFT, with no Hubbard U or spin–orbit coupling. rev-vdW-DF2 made the structures, and the other functionals are single points on those. Each energy had a search for lower electronic states, and is extrapolated to no smearing. optB88-vdW is close kin to rev-vdW-DF2, so their agreement shows little, and RPBE has no dispersion, which leaves layered and molecular crystals strained or unbound. Every functional's thermal terms come from rev-vdW-DF2's harmonic phonons (by phonopy), at a fixed volume, with no electronic, magnetic or configurational entropy. Melting, sublimation and other changes of phase are ignored.", "lab_check": "This sort of solid hasn't been checked against measurements here.", "formation_in_eV_an_atom": {"from": "solid Rh and black phosphorus", "static_energy": {"rev-vdW-DF2": -0.602, "r²SCAN+rVV10": -0.669, "optB88-vdW": -0.576, "RPBE": -0.604}, "agreement_on_that": "The methods agree on the sign, and range over 0.09 eV an atom, or 15% of their mean.", "enthalpy_at_298_K": {"rev-vdW-DF2": -0.599, "r²SCAN+rVV10": -0.665, "optB88-vdW": -0.573, "RPBE": -0.6}, "free_energy_at_200_°C": {"rev-vdW-DF2": -0.569, "r²SCAN+rVV10": -0.636, "optB88-vdW": -0.543, "RPBE": -0.57}, "free_energy_at_300_°C": {"rev-vdW-DF2": -0.562, "r²SCAN+rVV10": -0.629, "optB88-vdW": -0.537, "RPBE": -0.564}, "free_energy_at_400_°C": {"rev-vdW-DF2": -0.556, "r²SCAN+rVV10": -0.623, "optB88-vdW": -0.53, "RPBE": -0.557}}, "in_rev-vdW-DF2": {"space_group": "Im-3 (204)", "volume_in_Å³_an_atom": 16.3, "shortest_distances_in_Å": {"P–P": 2.256, "P–Rh": 2.354}, "structure": {"cell": {"a_Å": 6.971, "b_Å": 6.971, "c_Å": 6.971, "alpha": 109.471, "beta": 109.471, "gamma": 109.471}, "fractional_positions": "P 0.1401 0.3547 0.4949; P 0.6453 0.7854 0.1401; P 0.2146 0.8599 0.3547; P 0.6453 0.5051 0.8599; P 0.7854 0.1401 0.6453; P 0.3547 0.2146 0.8599; P 0.5051 0.8599 0.6453; P 0.4949 0.1401 0.3547; P 0.3547 0.4949 0.1401; P 0.1401 0.6453 0.7854; P 0.8599 0.3547 0.2146; P 0.8599 0.6453 0.5051; Rh 0.5000 0.5000 0.5000; Rh 0.5000 0.0000 0.0000; Rh 0.0000 0.5000 0.0000; Rh 0.0000 0.0000 0.5000"}, "phonons": {"atoms_in_the_supercell": 32, "highest_in_cm⁻¹_with_no_LO–TO_splitting": 471, "zero_point_energy_in_eV_an_atom": 0.057, "entropy_at_298_K_in_J/K_a_mole_of_formula_units": 78.1}}, "run_times": ["rev-vdW-DF2 relaxation of a crystal (16 atoms): 6 s on 16 vCPUs (AMD EPYC).", "rev-vdW-DF2 single point, with a search for lower electronic states (16 atoms): 12 s on 16 vCPUs (AMD EPYC).", "r²SCAN+rVV10 single point, with a search for lower electronic states (16 atoms): 32 s on 16 vCPUs (AMD EPYC).", "optB88-vdW single point, with a search for lower electronic states (16 atoms): 13 s on 16 vCPUs (AMD EPYC).", "RPBE single point, with a search for lower electronic states (16 atoms): 11 s on 16 vCPUs (AMD EPYC).", "rev-vdW-DF2 forces for phonopy's finite displacements, in the DFT code (32 atoms): 31 s on 16 vCPUs (AMD EPYC)."]}